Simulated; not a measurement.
{"material": "amorphous Si₆₉Sr₃₁ oxynitride with 28% N", "family": "silicate, aluminate and oxynitride glasses", "design": {"Al": 0, "Mg": 0, "Sr": 31, "La": 0, "Y": 0, "Sc": 0, "Ta": 0, "Ti": 0, "nitrogen": 28}, "nominal_atomic_percent": {"Si": 27.8, "Sr": 12.49, "O": 43.0, "N": 16.72}, "method": "One small cell of this glass, which a learned potential quenched from the melt. r²SCAN in the DFT code relaxed the atoms without spin, in a cell whose volume the potential had set, and HSE06 was run on the result. A gap lies between a cell's highest filled and lowest empty levels at Γ, so tail and defect states count. The formation energy is from the elements' crystals and O₂ and N₂ molecules, with no correction. The quench is many orders of magnitude faster than any real melt's, and the glass has no hydrogen or pores, so a deposited film may be denser or lighter. This composition may crystallise, unmix or lose nitrogen when it is really melted.", "check_against_measurements": "None of these values has been checked against measurements.", "atoms_in_the_cell": {"N": 14, "O": 35, "Si": 23, "Sr": 10}, "shows_crystalline_order": false, "formation_energy_ev_per_atom": -2.469, "r2scan_gap_ev": 3.484, "hse06_gap_ev": 4.371, "relaxation": {"converged": true, "steps": 12, "energy_change_ev": -0.213, "largest_force_left_ev_per_angstrom": 0.041}, "structure_from_the_learned_potential": {"cubic_cell_side_angstrom": 10.529, "positions_angstrom": {"N": [[2.157, 0.64, 9.172], [3.659, 5.354, 4.585], [6.669, 2.164, 9.591], [7.026, 6.953, 9.901], [4.004, 2.873, 9.46], [1.957, 6.89, 6.369], [3.227, 7.625, 2.781], [2.573, 1.382, 0.978], [3.627, 4.966, 7.498], [3.619, 9.084, 5.575], [7.515, 9.788, 9.884], [1.848, 3.901, 5.47], [0.71, 7.671, 1.54], [1.533, 9.721, 6.764]], "O": [[2.778, 6.448, 0.326], [6.274, 9.774, 1.768], [3.175, 2.976, 3.134], [6.008, 7.547, 6.137], [9.096, 1.595, 4.205], [8.044, 4.412, 9.145], [0.417, 10.202, 0.594], [6.019, 10.156, 6.597], [9.852, 3.3, 1.758], [3.617, 8.452, 8.191], [8.121, 8.169, 7.718], [5.078, 2.412, 1.372], [6.568, 1.046, 3.736], [2.356, 1.184, 4.949], [1.464, 5.016, 2.937], [4.188, 0.497, 2.942], [1.061, 1.889, 7.053], [7.504, 3.309, 2.943], [9.61, 8.037, 9.901], [1.25, 9.649, 3.997], [8.207, 5.265, 1.159], [3.723, 2.325, 6.823], [1.188, 3.179, 9.83], [8.298, 2.554, 7.31], [10.049, 0.255, 8.305], [5.893, 3.66, 7.495], [5.783, 9.124, 4.122], [8.853, 9.082, 1.642], [7.943, 5.768, 6.287], [8.212, 1.001, 1.644], [5.677, 6.157, 3.169], [9.08, 5.271, 3.604], [5.854, 4.603, 0.022], [8.453, 8.174, 5.16], [2.86, 9.125, 0.542]], "Si": [[5.47, 2.983, 10.422], [2.269, 2.362, 6.081], [2.413, 7.672, 1.317], [2.752, 5.437, 6.173], [3.759, 1.838, 2.119], [2.475, 4.268, 3.876], [4.167, 6.531, 3.453], [4.266, 3.501, 7.852], [7.319, 5.381, 10.29], [1.032, 0.398, 7.853], [5.645, 10.377, 3.138], [7.699, 7.356, 6.345], [8.75, 4.282, 2.388], [7.909, 1.721, 3.128], [8.014, 8.223, 9.377], [2.455, 2.23, 9.916], [10.211, 8.672, 0.747], [7.667, 10.075, 0.967], [7.231, 3.155, 8.339], [2.223, 10.058, 5.194], [2.023, 10.439, 0.19], [5.316, 9.022, 5.716], [2.66, 8.352, 6.897]], "Sr": [[9.643, 3.965, 5.811], [7.65, 7.39, 3.002], [0.715, 5.172, 0.64], [8.481, 0.047, 6.424], [0.729, 7.271, 4.055], [0.559, 1.15, 2.877], [5.188, 10.502, 8.795], [4.499, 6.567, 9.287], [6.174, 4.607, 5.082], [9.39, 1.887, 9.947]]}}, "structure_relaxed_by_dft": {"cubic_cell_side_angstrom": 10.529, "positions_angstrom": {"N": [[2.142, 0.674, 9.174], [3.549, 5.461, 4.538], [6.682, 2.135, 9.652], [7.063, 6.932, 9.874], [4.008, 2.943, 9.468], [1.894, 6.845, 6.433], [3.194, 7.636, 2.709], [2.556, 1.442, 0.972], [3.817, 4.975, 7.34], [3.602, 8.965, 5.551], [7.483, 9.77, 9.877], [1.869, 3.88, 5.461], [0.687, 7.68, 1.522], [1.576, 9.71, 6.774]], "O": [[2.727, 6.479, 0.262], [6.251, 9.77, 1.764], [3.227, 2.983, 3.16], [6.046, 7.524, 6.11], [9.073, 1.598, 4.198], [8.061, 4.369, 9.161], [0.405, 10.246, 0.61], [5.975, 10.119, 6.622], [9.863, 3.256, 1.724], [3.652, 8.41, 8.186], [8.115, 8.219, 7.704], [5.073, 2.413, 1.373], [6.553, 1.049, 3.715], [2.401, 1.149, 4.957], [1.428, 4.932, 2.88], [4.164, 0.481, 2.905], [1.038, 1.854, 7.021], [7.517, 3.323, 2.903], [9.615, 8.082, 9.884], [1.241, 9.653, 4.008], [8.272, 5.273, 1.15], [3.684, 2.282, 6.888], [1.191, 3.222, 9.766], [8.343, 2.489, 7.375], [10.059, 0.229, 8.33], [5.93, 3.549, 7.528], [5.785, 9.14, 4.135], [8.835, 9.086, 1.631], [7.988, 5.795, 6.324], [8.175, 0.996, 1.639], [5.687, 6.247, 3.284], [9.153, 5.252, 3.592], [5.892, 4.604, 0.061], [8.503, 8.178, 5.145], [2.824, 9.155, 0.493]], "Si": [[5.487, 2.997, 10.437], [2.268, 2.328, 6.078], [2.382, 7.696, 1.257], [2.742, 5.44, 6.157], [3.758, 1.851, 2.122], [2.47, 4.281, 3.848], [4.159, 6.604, 3.424], [4.295, 3.481, 7.832], [7.356, 5.37, 10.294], [1.026, 0.378, 7.843], [5.633, 10.376, 3.136], [7.749, 7.385, 6.334], [8.789, 4.26, 2.377], [7.888, 1.746, 3.117], [8.023, 8.225, 9.362], [2.448, 2.27, 9.895], [10.201, 8.696, 0.743], [7.641, 10.075, 0.96], [7.266, 3.088, 8.394], [2.248, 10.02, 5.192], [2.006, 10.49, 0.195], [5.303, 8.984, 5.715], [2.652, 8.298, 6.931]], "Sr": [[9.614, 4.0, 5.86], [7.714, 7.331, 2.981], [0.698, 5.202, 0.566], [8.463, 0.03, 6.464], [0.732, 7.259, 4.028], [0.545, 1.175, 2.921], [5.12, 10.445, 8.81], [4.5, 6.517, 9.298], [5.947, 4.897, 5.386], [9.442, 1.867, 9.991]]}}, "run_times": ["a learned potential's quench at 7 K/ps in LAMMPS, 4 melts to a run, 4 runs (397 to 402 atoms): 3,957 to 4,118 s each on 4 vCPUs (AMD EPYC).", "a learned potential's quench of 6 small cells in LAMMPS (82 atoms): 270 s on 4 vCPUs (AMD EPYC).", "r²SCAN relaxation, 6 runs (77 to 84 atoms): 28 to 81 s each on 16 vCPUs (AMD EPYC).", "r²SCAN single point, 6 runs (77 to 84 atoms): 6 to 12 s each on 16 vCPUs (AMD EPYC).", "HSE06 single point, 6 runs (77 to 84 atoms): 19 to 27 s each on 16 vCPUs (AMD EPYC, Intel Xeon)."]}